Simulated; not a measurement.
{"series": "Thermal ALD on NbSi₂(10-12) with SiH3N(CH3)2", "what_changes": "the metal's precursor", "about": "These values are gathered from the members' own records, and the series may have further members that aren't given here. A pair of members is compared in the methods that have both. The methods disagree on it if two put it in opposite orders, each by more than any stated margin, and it's otherwise too close to tell if one is within that margin. Signs are counted likewise. A percentage is null where the mean size is within the margin. Agreement between methods doesn't show that they're right.", "quantities": [{"quantity": "the lowest temperature at which the precursor by itself goes on depositing its metal, or a carbide, nitride, oxide or phosphide of it, in K", "methods_and_checks": ["Our own mean-field simulations of thermal ALD on one face of the film, every 25 °C from 50 to 650 °C, with rate constants from plane-wave DFT: rev-vdW-DF2's structures and vibrations, and each functional's single points. Doses are 10 Pa of the precursor for 2 s and 100 Pa of each co-reactant for 10 s. optB88-vdW is close kin to rev-vdW-DF2, and RPBE has no dispersion, which can give a molecule a false barrier to landing. The model has only the film's own surface and buries free carbon only where a quantity says so, so it can miss the decomposition that ends a real window. It assumes that by-products never return, so that an uphill cycle can run, that a dose of Si or B limits itself, and that just one layer of a compound film can react in a cycle, and mixes freely. It also assumes that H and a co-reactant's own species don't crowd the precursor's, though in DFT's layers they do. Many windows rest on that, so a note gives rev-vdW-DF2's value with shared crowding where it differs. Each cycle has its own list of steps, whose choice can change a carbon-bearing precursor's growth hundreds of times, and decide whether there is any. A full layer can jam, since a step's products need their whole size in it, which can give a false lack of growth. Growth can be very sensitive to those sizes: making one residue 7% smaller cut one cycle's a hundredfold, and giving fragments that differ only in H their own sizes, in place of one, moved some onsets by over 200 K, in several functionals alike. Growth counts as the film's where it's near its composition, the precursor doesn't go on depositing with its residues, and no one foreign solid stays favoured, with over one atom a nm² of its foreign elements on the face, through all the doses (in unlimited growth, the precursor's) of the last cycle, or of most of the last ones where they swing. One usually is after some dose, so a real film may be impure. Growth doesn't count as self-limited where a longer dose of the precursor, or of a co-reactant with Al or Zn, was found to raise the deposit steeply, to several layers. All four functionals put every checked deposition from a halide, a carbonyl or RuO4 too far uphill, by about half of its enthalpy's mean size, so a lack of growth, or etching, may be false even where they agree. This model missed our pass mark against published processes (70% of each outcome right, and temperatures within 50 K, better than guessing their median and 75% in order). So did an earlier version, whose cases guided its changes. It ran at its own doses, on flat faces, and is fitted to no case, but wasn't built blind to any. Growth counted, self-limited or not, at any temperature that the paper tried, unless one foreign solid stayed favoured. The figures are rev-vdW-DF2's. Its new cases are too few for a pass. Of 6 processes that grew the metal, it grew it in 3, but all of those are just old cases with one more dose. In 6 that grew an oxide or a nitride, it grew no metal, but nothing else either. For 7 precursors, its temperatures of decomposition were a mean 219 K from the published ones (42% of the absolute temperature; +162 K with its sign), or 120 K (23%; +40 K) if their carbon can become graphite, against 85 K for guessing their median. Many of the published ones are only upper bounds, and one is disputed. On the old cases, which are no test of the changes, it grew the metal in 19 of the 24 that did (RPBE in 4, and rev-vdW-DF2 in 2 if every adsorbate crowds every other), and wrongly in 3 of the 11 that didn't. It was off by 78 K (16%; +58 K) in 18 lowest reported temperatures of growth, against 47 K for guessing, and by 267 K (50%; +255 K) in 8 of decomposition, or 126 K (24%; +37 K) with graphite, against 86 K. Temperatures outside 50 to 650 °C count as those ends, and without graphite 9 of the 15 precursors didn't decompose below 650 °C. Most of the processes that grew the metal burn the ligands of Ru, Rh or Ir, and none confirms the model's growth from a chloride, or of a silicide or an aluminide. The model also missed our pass mark on published processes for Co, Cu, Ni, Pt, W and four nitrides, with no silicide or aluminide among them. They were listed beforehand, but the model was then changed after runs on closely related cycles, and a few weren't calculated. In rev-vdW-DF2 it grew the metal in 13 of 15 that did (7 if every adsorbate crowds every other, and 4 in RPBE), though two of those were only a Cu precursor's own decomposition. The count stayed at 13 until more of nitrogen's steps were added, which made it 14, but that came after these results had been seen, so the gain is no test. It grew the metal in just 2 of 12 more that had been set aside as poorer tests. It grew a conducting nitride in 2 of 10 that did, and only from 450 °C. Of 28 that gave an oxide, another nitride or nothing, it wrongly grew the conductor in 11 (4 with that crowding), and nothing in 14. With O₂ or O₃ as the only co-reactant, all 12 processes of Co, Cu, Ni and W really gave oxides, but it gave the metal in 7. It was off by a mean 122 K (23% of the absolute temperature; +89 K with its sign) in 11 lowest reported temperatures of growth, most of all on the nitrides, against 79 K for guessing their median. In 11 temperatures of decomposition, many only bounds and none on Cu or Ni, it was off by 264 K (51%; +264 K), or 135 K (26%; +84 K) with graphite, against 66 K. Those figures count as 650 °C the 2 that didn't grow below that, and the 7 that didn't decompose (1 with graphite)."], "members": [{"member": "Nb(CH3)3Cl2", "note": "No temperature can be given in RPBE. With shared crowding, 573 K. Any metal from the precursor by itself grows at this compound face's rates, though it would soon cover the face, so such growth may be false. The precursor's carbon has no sink in the model's main runs, so any that stays shuts the face, and limits the growth by assumption. A lack of deposition by the precursor alone, or a window's upper end, is therefore no sign that it's stable. In the other limit, if its carbon can also become graphite with no barrier, which may be too easy, the precursor alone first goes on depositing at 300 °C in rev-vdW-DF2. Only bare C atoms and chains become graphite, so any other fragments can jam the face, and delay that by over 100 K. ", "rev-vdW-DF2": 598.0, "r²SCAN+rVV10": 673.0, "optB88-vdW": 623.0}, {"member": "Nb(CH3O)5", "note": "No temperature can be given in rev-vdW-DF2, r²SCAN+rVV10, optB88-vdW and RPBE. The precursor's carbon has no sink in the model's main runs, so any that stays shuts the face, and limits the growth by assumption. A lack of deposition by the precursor alone, or a window's upper end, is therefore no sign that it's stable. In the other limit, if its carbon can also become graphite with no barrier, which may be too easy, the precursor alone still stops up to 650 °C in rev-vdW-DF2. Other residues, or fragments that don't reach bare C, can still shut the face, so that is no sign of stability either. Near or below the simulated amounts of O*, DFT's layers rebuild the face or react, so their saturation is unsure, and a real face may go on reacting."}, {"member": "Nb(N(CH3)2)5", "note": "No temperature can be given in RPBE. With shared crowding, 723 K. Any metal from the precursor by itself grows at this compound face's rates, though it would soon cover the face, so such growth may be false. The precursor's carbon has no sink in the model's main runs, so any that stays shuts the face, and limits the growth by assumption. A lack of deposition by the precursor alone, or a window's upper end, is therefore no sign that it's stable. In the other limit, if its carbon can also become graphite with no barrier, which may be too easy, the precursor alone first goes on depositing at 475 °C in rev-vdW-DF2. Only bare C atoms and chains become graphite, so any other fragments can jam the face, and delay that by over 100 K.", "rev-vdW-DF2": 748.0, "r²SCAN+rVV10": 698.0, "optB88-vdW": 673.0}, {"member": "NbBr5", "note": "None up to 923 K in rev-vdW-DF2, r²SCAN+rVV10, optB88-vdW and RPBE. NbBr4 leaves as fast as its vapour pressure in the model allows at 50 °C in rev-vdW-DF2; 50 °C in r²SCAN+rVV10; 100 °C in optB88-vdW. That rate is an upper bound, and the pressure can be several powers of ten off, so any etching, onset or end of growth there is unsure. Near or below the simulated amounts of Br*, DFT's layers rebuild the face or react, so their saturation is unsure, and a real face may go on reacting."}, {"member": "NbCl5", "note": "None up to 923 K in rev-vdW-DF2, r²SCAN+rVV10, optB88-vdW and RPBE. NbCl4 leaves as fast as its vapour pressure in the model allows at 50 °C in r²SCAN+rVV10; 100 °C in optB88-vdW. That rate is an upper bound, and the pressure can be several powers of ten off, so any etching, onset or end of growth there is unsure. Near or below the simulated amounts of Cl*, DFT's layers rebuild the face or react, so their saturation is unsure, and a real face may go on reacting."}, {"member": "NbCp(CO)4", "note": "No temperature can be given in rev-vdW-DF2, r²SCAN+rVV10, optB88-vdW and RPBE. The precursor's carbon has no sink in the model's main runs, so any that stays shuts the face, and limits the growth by assumption. A lack of deposition by the precursor alone, or a window's upper end, is therefore no sign that it's stable. In the other limit, if its carbon can also become graphite with no barrier, which may be too easy, the precursor alone first goes on depositing at 650 °C in rev-vdW-DF2. Only bare C atoms and chains become graphite, so any other fragments can jam the face, and delay that by over 100 K. Near or below the simulated amounts of Nb(Cp)*, DFT's layers rebuild the face or react, so their saturation is unsure, and a real face may go on reacting."}, {"member": "NbF5", "note": "None up to 923 K in rev-vdW-DF2, r²SCAN+rVV10, optB88-vdW and RPBE."}, {"member": "NbH3Cp2", "note": "No temperature can be given in rev-vdW-DF2, r²SCAN+rVV10, optB88-vdW and RPBE. The precursor's carbon has no sink in the model's main runs, so any that stays shuts the face, and limits the growth by assumption. A lack of deposition by the precursor alone, or a window's upper end, is therefore no sign that it's stable. In the other limit, if its carbon can also become graphite with no barrier, which may be too easy, the precursor alone first goes on depositing at 625 °C in rev-vdW-DF2. Only bare C atoms and chains become graphite, so any other fragments can jam the face, and delay that by over 100 K. Near or below the simulated amounts of Nb(Cp)*, DFT's layers rebuild the face or react, so their saturation is unsure, and a real face may go on reacting."}, {"member": "NbI5", "note": "None up to 923 K in rev-vdW-DF2, r²SCAN+rVV10, optB88-vdW and RPBE. That rate is an upper bound, and the pressure can be several powers of ten off, so any etching, onset or end of growth there is unsure. In rev-vdW-DF2 NbI5's dose is over 10,000 times its vapour pressure at 50 to 75 °C, so it would probably just condense there. The model doesn't let it, so any growth there may be false. Near or below the simulated amounts of I*, DFT's layers rebuild the face or react, so their saturation is unsure, and a real face may go on reacting."}], "agreement": {"margin": 25.0, "all methods": {"on_each_member's_sign": {"agree": 2, "disagree": 0}, "on_each_pair's_order": {"agree": 0, "disagree": 0, "too_close_to_tell": 1}}, "r²SCAN+rVV10 against rev-vdW-DF2": {"on_each_member's_sign": {"agree": 2, "disagree": 0}, "on_each_pair's_order": {"agree": 0, "disagree": 0, "too_close_to_tell": 1}, "mean_difference": 12.5, "mean_absolute_difference_as_percent_of_the_mean_size": 9.3, "mean_absolute_difference_in_changes_between_members_as_percent_of_their_mean_size": 83.3}, "optB88-vdW against rev-vdW-DF2": {"on_each_member's_sign": {"agree": 2, "disagree": 0}, "on_each_pair's_order": {"agree": 1, "disagree": 0}, "mean_difference": -25.0, "mean_absolute_difference_as_percent_of_the_mean_size": 7.4, "mean_absolute_difference_in_changes_between_members_as_percent_of_their_mean_size": 66.7}}}, {"quantity": "the lowest temperature at which one dose of the precursor by itself leaves a C atom a nm² in broken ligands, in K", "methods_and_checks": ["Our own mean-field simulations of thermal ALD on one face of the film, every 25 °C from 50 to 650 °C, with rate constants from plane-wave DFT: rev-vdW-DF2's structures and vibrations, and each functional's single points. Doses are 10 Pa of the precursor for 2 s and 100 Pa of each co-reactant for 10 s. optB88-vdW is close kin to rev-vdW-DF2, and RPBE has no dispersion, which can give a molecule a false barrier to landing. The model has only the film's own surface and buries free carbon only where a quantity says so, so it can miss the decomposition that ends a real window. It assumes that by-products never return, so that an uphill cycle can run, that a dose of Si or B limits itself, and that just one layer of a compound film can react in a cycle, and mixes freely. It also assumes that H and a co-reactant's own species don't crowd the precursor's, though in DFT's layers they do. Many windows rest on that, so a note gives rev-vdW-DF2's value with shared crowding where it differs. Each cycle has its own list of steps, whose choice can change a carbon-bearing precursor's growth hundreds of times, and decide whether there is any. A full layer can jam, since a step's products need their whole size in it, which can give a false lack of growth. Growth can be very sensitive to those sizes: making one residue 7% smaller cut one cycle's a hundredfold, and giving fragments that differ only in H their own sizes, in place of one, moved some onsets by over 200 K, in several functionals alike. Growth counts as the film's where it's near its composition, the precursor doesn't go on depositing with its residues, and no one foreign solid stays favoured, with over one atom a nm² of its foreign elements on the face, through all the doses (in unlimited growth, the precursor's) of the last cycle, or of most of the last ones where they swing. One usually is after some dose, so a real film may be impure. Growth doesn't count as self-limited where a longer dose of the precursor, or of a co-reactant with Al or Zn, was found to raise the deposit steeply, to several layers. All four functionals put every checked deposition from a halide, a carbonyl or RuO4 too far uphill, by about half of its enthalpy's mean size, so a lack of growth, or etching, may be false even where they agree. This model missed our pass mark against published processes (70% of each outcome right, and temperatures within 50 K, better than guessing their median and 75% in order). So did an earlier version, whose cases guided its changes. It ran at its own doses, on flat faces, and is fitted to no case, but wasn't built blind to any. Growth counted, self-limited or not, at any temperature that the paper tried, unless one foreign solid stayed favoured. The figures are rev-vdW-DF2's. Its new cases are too few for a pass. Of 6 processes that grew the metal, it grew it in 3, but all of those are just old cases with one more dose. In 6 that grew an oxide or a nitride, it grew no metal, but nothing else either. For 7 precursors, its temperatures of decomposition were a mean 219 K from the published ones (42% of the absolute temperature; +162 K with its sign), or 120 K (23%; +40 K) if their carbon can become graphite, against 85 K for guessing their median. Many of the published ones are only upper bounds, and one is disputed. On the old cases, which are no test of the changes, it grew the metal in 19 of the 24 that did (RPBE in 4, and rev-vdW-DF2 in 2 if every adsorbate crowds every other), and wrongly in 3 of the 11 that didn't. It was off by 78 K (16%; +58 K) in 18 lowest reported temperatures of growth, against 47 K for guessing, and by 267 K (50%; +255 K) in 8 of decomposition, or 126 K (24%; +37 K) with graphite, against 86 K. Temperatures outside 50 to 650 °C count as those ends, and without graphite 9 of the 15 precursors didn't decompose below 650 °C. Most of the processes that grew the metal burn the ligands of Ru, Rh or Ir, and none confirms the model's growth from a chloride, or of a silicide or an aluminide. The model also missed our pass mark on published processes for Co, Cu, Ni, Pt, W and four nitrides, with no silicide or aluminide among them. They were listed beforehand, but the model was then changed after runs on closely related cycles, and a few weren't calculated. In rev-vdW-DF2 it grew the metal in 13 of 15 that did (7 if every adsorbate crowds every other, and 4 in RPBE), though two of those were only a Cu precursor's own decomposition. The count stayed at 13 until more of nitrogen's steps were added, which made it 14, but that came after these results had been seen, so the gain is no test. It grew the metal in just 2 of 12 more that had been set aside as poorer tests. It grew a conducting nitride in 2 of 10 that did, and only from 450 °C. Of 28 that gave an oxide, another nitride or nothing, it wrongly grew the conductor in 11 (4 with that crowding), and nothing in 14. With O₂ or O₃ as the only co-reactant, all 12 processes of Co, Cu, Ni and W really gave oxides, but it gave the metal in 7. It was off by a mean 122 K (23% of the absolute temperature; +89 K with its sign) in 11 lowest reported temperatures of growth, most of all on the nitrides, against 79 K for guessing their median. In 11 temperatures of decomposition, many only bounds and none on Cu or Ni, it was off by 264 K (51%; +264 K), or 135 K (26%; +84 K) with graphite, against 66 K. Those figures count as 650 °C the 2 that didn't grow below that, and the 7 that didn't decompose (1 with graphite)."], "members": [{"member": "Nb(CH3)3Cl2", "note": "None up to 923 K in RPBE. Perhaps lower in rev-vdW-DF2, r²SCAN+rVV10 and optB88-vdW. With shared crowding, 398 K. Any metal from the precursor by itself grows at this compound face's rates, though it would soon cover the face, so such growth may be false. The precursor's carbon has no sink in the model's main runs, so any that stays shuts the face, and limits the growth by assumption. A lack of deposition by the precursor alone, or a window's upper end, is therefore no sign that it's stable. In the other limit, if its carbon can also become graphite with no barrier, which may be too easy, the precursor alone first goes on depositing at 300 °C in rev-vdW-DF2. Only bare C atoms and chains become graphite, so any other fragments can jam the face, and delay that by over 100 K. ", "rev-vdW-DF2": 323.0, "r²SCAN+rVV10": 323.0, "optB88-vdW": 323.0}, {"member": "Nb(CH3O)5", "note": "None up to 923 K in RPBE. With shared crowding, 473 K. The precursor's carbon has no sink in the model's main runs, so any that stays shuts the face, and limits the growth by assumption. A lack of deposition by the precursor alone, or a window's upper end, is therefore no sign that it's stable. In the other limit, if its carbon can also become graphite with no barrier, which may be too easy, the precursor alone still stops up to 650 °C in rev-vdW-DF2. Other residues, or fragments that don't reach bare C, can still shut the face, so that is no sign of stability either. Near or below the simulated amounts of O*, DFT's layers rebuild the face or react, so their saturation is unsure, and a real face may go on reacting.", "rev-vdW-DF2": 348.0, "r²SCAN+rVV10": 423.0, "optB88-vdW": 348.0}, {"member": "Nb(N(CH3)2)5", "note": "None up to 923 K in RPBE. Perhaps lower in rev-vdW-DF2, r²SCAN+rVV10 and optB88-vdW. Any metal from the precursor by itself grows at this compound face's rates, though it would soon cover the face, so such growth may be false. The precursor's carbon has no sink in the model's main runs, so any that stays shuts the face, and limits the growth by assumption. A lack of deposition by the precursor alone, or a window's upper end, is therefore no sign that it's stable. In the other limit, if its carbon can also become graphite with no barrier, which may be too easy, the precursor alone first goes on depositing at 475 °C in rev-vdW-DF2. Only bare C atoms and chains become graphite, so any other fragments can jam the face, and delay that by over 100 K.", "rev-vdW-DF2": 323.0, "r²SCAN+rVV10": 323.0, "optB88-vdW": 323.0}, {"member": "NbCp(CO)4", "note": "None up to 923 K in RPBE. With shared crowding, 573 K. The precursor's carbon has no sink in the model's main runs, so any that stays shuts the face, and limits the growth by assumption. A lack of deposition by the precursor alone, or a window's upper end, is therefore no sign that it's stable. In the other limit, if its carbon can also become graphite with no barrier, which may be too easy, the precursor alone first goes on depositing at 650 °C in rev-vdW-DF2. Only bare C atoms and chains become graphite, so any other fragments can jam the face, and delay that by over 100 K. Near or below the simulated amounts of Nb(Cp)*, DFT's layers rebuild the face or react, so their saturation is unsure, and a real face may go on reacting.", "rev-vdW-DF2": 498.0, "r²SCAN+rVV10": 548.0, "optB88-vdW": 548.0}, {"member": "NbH3Cp2", "note": "None up to 923 K in RPBE. Perhaps lower in rev-vdW-DF2, r²SCAN+rVV10 and optB88-vdW. With shared crowding, 473 K. The precursor's carbon has no sink in the model's main runs, so any that stays shuts the face, and limits the growth by assumption. A lack of deposition by the precursor alone, or a window's upper end, is therefore no sign that it's stable. In the other limit, if its carbon can also become graphite with no barrier, which may be too easy, the precursor alone first goes on depositing at 625 °C in rev-vdW-DF2. Only bare C atoms and chains become graphite, so any other fragments can jam the face, and delay that by over 100 K. Near or below the simulated amounts of Nb(Cp)*, DFT's layers rebuild the face or react, so their saturation is unsure, and a real face may go on reacting.", "rev-vdW-DF2": 323.0, "r²SCAN+rVV10": 323.0, "optB88-vdW": 323.0}], "agreement": {"margin": 25.0, "all methods": {"on_each_member's_sign": {"agree": 5, "disagree": 0}, "on_each_pair's_order": {"agree": 4, "disagree": 0, "too_close_to_tell": 6}}, "r²SCAN+rVV10 against rev-vdW-DF2": {"on_each_member's_sign": {"agree": 5, "disagree": 0}, "on_each_pair's_order": {"agree": 4, "disagree": 0, "too_close_to_tell": 6}, "mean_difference": 25.0, "mean_absolute_difference_as_percent_of_the_mean_size": 6.9, "mean_absolute_difference_in_changes_between_members_as_percent_of_their_mean_size": 53.3}, "optB88-vdW against rev-vdW-DF2": {"on_each_member's_sign": {"agree": 5, "disagree": 0}, "on_each_pair's_order": {"agree": 4, "disagree": 0, "too_close_to_tell": 6}, "mean_difference": 10.0, "mean_absolute_difference_as_percent_of_the_mean_size": 2.8, "mean_absolute_difference_in_changes_between_members_as_percent_of_their_mean_size": 26.7}}}, {"quantity": "the lowest temperature at which the precursor by itself goes on depositing if its carbon can also become graphite with no barrier, in K", "methods_and_checks": ["Our own mean-field simulations of thermal ALD on one face of the film, every 25 °C from 50 to 650 °C, with rate constants from plane-wave DFT: rev-vdW-DF2's structures and vibrations, and each functional's single points. Doses are 10 Pa of the precursor for 2 s and 100 Pa of each co-reactant for 10 s. optB88-vdW is close kin to rev-vdW-DF2, and RPBE has no dispersion, which can give a molecule a false barrier to landing. The model has only the film's own surface and buries free carbon only where a quantity says so, so it can miss the decomposition that ends a real window. It assumes that by-products never return, so that an uphill cycle can run, that a dose of Si or B limits itself, and that just one layer of a compound film can react in a cycle, and mixes freely. It also assumes that H and a co-reactant's own species don't crowd the precursor's, though in DFT's layers they do. Many windows rest on that, so a note gives rev-vdW-DF2's value with shared crowding where it differs. Each cycle has its own list of steps, whose choice can change a carbon-bearing precursor's growth hundreds of times, and decide whether there is any. A full layer can jam, since a step's products need their whole size in it, which can give a false lack of growth. Growth can be very sensitive to those sizes: making one residue 7% smaller cut one cycle's a hundredfold, and giving fragments that differ only in H their own sizes, in place of one, moved some onsets by over 200 K, in several functionals alike. Growth counts as the film's where it's near its composition, the precursor doesn't go on depositing with its residues, and no one foreign solid stays favoured, with over one atom a nm² of its foreign elements on the face, through all the doses (in unlimited growth, the precursor's) of the last cycle, or of most of the last ones where they swing. One usually is after some dose, so a real film may be impure. Growth doesn't count as self-limited where a longer dose of the precursor, or of a co-reactant with Al or Zn, was found to raise the deposit steeply, to several layers. All four functionals put every checked deposition from a halide, a carbonyl or RuO4 too far uphill, by about half of its enthalpy's mean size, so a lack of growth, or etching, may be false even where they agree. This model missed our pass mark against published processes (70% of each outcome right, and temperatures within 50 K, better than guessing their median and 75% in order). So did an earlier version, whose cases guided its changes. It ran at its own doses, on flat faces, and is fitted to no case, but wasn't built blind to any. Growth counted, self-limited or not, at any temperature that the paper tried, unless one foreign solid stayed favoured. The figures are rev-vdW-DF2's. Its new cases are too few for a pass. Of 6 processes that grew the metal, it grew it in 3, but all of those are just old cases with one more dose. In 6 that grew an oxide or a nitride, it grew no metal, but nothing else either. For 7 precursors, its temperatures of decomposition were a mean 219 K from the published ones (42% of the absolute temperature; +162 K with its sign), or 120 K (23%; +40 K) if their carbon can become graphite, against 85 K for guessing their median. Many of the published ones are only upper bounds, and one is disputed. On the old cases, which are no test of the changes, it grew the metal in 19 of the 24 that did (RPBE in 4, and rev-vdW-DF2 in 2 if every adsorbate crowds every other), and wrongly in 3 of the 11 that didn't. It was off by 78 K (16%; +58 K) in 18 lowest reported temperatures of growth, against 47 K for guessing, and by 267 K (50%; +255 K) in 8 of decomposition, or 126 K (24%; +37 K) with graphite, against 86 K. Temperatures outside 50 to 650 °C count as those ends, and without graphite 9 of the 15 precursors didn't decompose below 650 °C. Most of the processes that grew the metal burn the ligands of Ru, Rh or Ir, and none confirms the model's growth from a chloride, or of a silicide or an aluminide. The model also missed our pass mark on published processes for Co, Cu, Ni, Pt, W and four nitrides, with no silicide or aluminide among them. They were listed beforehand, but the model was then changed after runs on closely related cycles, and a few weren't calculated. In rev-vdW-DF2 it grew the metal in 13 of 15 that did (7 if every adsorbate crowds every other, and 4 in RPBE), though two of those were only a Cu precursor's own decomposition. The count stayed at 13 until more of nitrogen's steps were added, which made it 14, but that came after these results had been seen, so the gain is no test. It grew the metal in just 2 of 12 more that had been set aside as poorer tests. It grew a conducting nitride in 2 of 10 that did, and only from 450 °C. Of 28 that gave an oxide, another nitride or nothing, it wrongly grew the conductor in 11 (4 with that crowding), and nothing in 14. With O₂ or O₃ as the only co-reactant, all 12 processes of Co, Cu, Ni and W really gave oxides, but it gave the metal in 7. It was off by a mean 122 K (23% of the absolute temperature; +89 K with its sign) in 11 lowest reported temperatures of growth, most of all on the nitrides, against 79 K for guessing their median. In 11 temperatures of decomposition, many only bounds and none on Cu or Ni, it was off by 264 K (51%; +264 K), or 135 K (26%; +84 K) with graphite, against 66 K. Those figures count as 650 °C the 2 that didn't grow below that, and the 7 that didn't decompose (1 with graphite)."], "members": [{"member": "Nb(CH3)3Cl2", "note": "No temperature can be given in RPBE. Any metal from the precursor by itself grows at this compound face's rates, though it would soon cover the face, so such growth may be false. The precursor's carbon has no sink in the model's main runs, so any that stays shuts the face, and limits the growth by assumption. A lack of deposition by the precursor alone, or a window's upper end, is therefore no sign that it's stable. In the other limit, if its carbon can also become graphite with no barrier, which may be too easy, the precursor alone first goes on depositing at 300 °C in rev-vdW-DF2. Only bare C atoms and chains become graphite, so any other fragments can jam the face, and delay that by over 100 K. ", "rev-vdW-DF2": 573.0, "r²SCAN+rVV10": 648.0, "optB88-vdW": 598.0}, {"member": "Nb(CH3O)5", "note": "No temperature can be given in rev-vdW-DF2, r²SCAN+rVV10, optB88-vdW and RPBE. The precursor's carbon has no sink in the model's main runs, so any that stays shuts the face, and limits the growth by assumption. A lack of deposition by the precursor alone, or a window's upper end, is therefore no sign that it's stable. In the other limit, if its carbon can also become graphite with no barrier, which may be too easy, the precursor alone still stops up to 650 °C in rev-vdW-DF2. Other residues, or fragments that don't reach bare C, can still shut the face, so that is no sign of stability either. Near or below the simulated amounts of O*, DFT's layers rebuild the face or react, so their saturation is unsure, and a real face may go on reacting."}, {"member": "Nb(N(CH3)2)5", "note": "No temperature can be given in RPBE. Any metal from the precursor by itself grows at this compound face's rates, though it would soon cover the face, so such growth may be false. The precursor's carbon has no sink in the model's main runs, so any that stays shuts the face, and limits the growth by assumption. A lack of deposition by the precursor alone, or a window's upper end, is therefore no sign that it's stable. In the other limit, if its carbon can also become graphite with no barrier, which may be too easy, the precursor alone first goes on depositing at 475 °C in rev-vdW-DF2. Only bare C atoms and chains become graphite, so any other fragments can jam the face, and delay that by over 100 K.", "rev-vdW-DF2": 748.0, "r²SCAN+rVV10": 673.0, "optB88-vdW": 673.0}, {"member": "NbCp(CO)4", "note": "No temperature can be given in r²SCAN+rVV10 and RPBE. The precursor's carbon has no sink in the model's main runs, so any that stays shuts the face, and limits the growth by assumption. A lack of deposition by the precursor alone, or a window's upper end, is therefore no sign that it's stable. In the other limit, if its carbon can also become graphite with no barrier, which may be too easy, the precursor alone first goes on depositing at 650 °C in rev-vdW-DF2. Only bare C atoms and chains become graphite, so any other fragments can jam the face, and delay that by over 100 K. Near or below the simulated amounts of Nb(Cp)*, DFT's layers rebuild the face or react, so their saturation is unsure, and a real face may go on reacting.", "rev-vdW-DF2": 923.0, "optB88-vdW": 898.0}, {"member": "NbH3Cp2", "note": "No temperature can be given in r²SCAN+rVV10 and RPBE. The precursor's carbon has no sink in the model's main runs, so any that stays shuts the face, and limits the growth by assumption. A lack of deposition by the precursor alone, or a window's upper end, is therefore no sign that it's stable. In the other limit, if its carbon can also become graphite with no barrier, which may be too easy, the precursor alone first goes on depositing at 625 °C in rev-vdW-DF2. Only bare C atoms and chains become graphite, so any other fragments can jam the face, and delay that by over 100 K. Near or below the simulated amounts of Nb(Cp)*, DFT's layers rebuild the face or react, so their saturation is unsure, and a real face may go on reacting.", "rev-vdW-DF2": 898.0, "optB88-vdW": 898.0}], "agreement": {"margin": 25.0, "all methods": {"on_each_member's_sign": {"agree": 4, "disagree": 0}, "on_each_pair's_order": {"agree": 4, "disagree": 0, "too_close_to_tell": 2}}, "optB88-vdW against rev-vdW-DF2": {"on_each_member's_sign": {"agree": 4, "disagree": 0}, "on_each_pair's_order": {"agree": 5, "disagree": 0, "too_close_to_tell": 1}, "mean_difference": -18.8, "mean_absolute_difference_as_percent_of_the_mean_size": 4.0, "mean_absolute_difference_in_changes_between_members_as_percent_of_their_mean_size": 27.1}, "r²SCAN+rVV10 against rev-vdW-DF2": {"on_each_member's_sign": {"agree": 2, "disagree": 0}, "on_each_pair's_order": {"agree": 0, "disagree": 0, "too_close_to_tell": 1}, "mean_difference": 0.0, "mean_absolute_difference_as_percent_of_the_mean_size": 11.4, "mean_absolute_difference_in_changes_between_members_as_percent_of_their_mean_size": 85.7}}}, {"quantity": "the width of the film's window of self-limited growth up to 400 °C, in K (25 for each temperature in it)", "methods_and_checks": ["Our own mean-field simulations of thermal ALD on one face of the film, every 25 °C from 50 to 650 °C, with rate constants from plane-wave DFT: rev-vdW-DF2's structures and vibrations, and each functional's single points. Doses are 10 Pa of the precursor for 2 s and 100 Pa of each co-reactant for 10 s. optB88-vdW is close kin to rev-vdW-DF2, and RPBE has no dispersion, which can give a molecule a false barrier to landing. The model has only the film's own surface and buries free carbon only where a quantity says so, so it can miss the decomposition that ends a real window. It assumes that by-products never return, so that an uphill cycle can run, that a dose of Si or B limits itself, and that just one layer of a compound film can react in a cycle, and mixes freely. It also assumes that H and a co-reactant's own species don't crowd the precursor's, though in DFT's layers they do. Many windows rest on that, so a note gives rev-vdW-DF2's value with shared crowding where it differs. Each cycle has its own list of steps, whose choice can change a carbon-bearing precursor's growth hundreds of times, and decide whether there is any. A full layer can jam, since a step's products need their whole size in it, which can give a false lack of growth. Growth can be very sensitive to those sizes: making one residue 7% smaller cut one cycle's a hundredfold, and giving fragments that differ only in H their own sizes, in place of one, moved some onsets by over 200 K, in several functionals alike. Growth counts as the film's where it's near its composition, the precursor doesn't go on depositing with its residues, and no one foreign solid stays favoured, with over one atom a nm² of its foreign elements on the face, through all the doses (in unlimited growth, the precursor's) of the last cycle, or of most of the last ones where they swing. One usually is after some dose, so a real film may be impure. Growth doesn't count as self-limited where a longer dose of the precursor, or of a co-reactant with Al or Zn, was found to raise the deposit steeply, to several layers. All four functionals put every checked deposition from a halide, a carbonyl or RuO4 too far uphill, by about half of its enthalpy's mean size, so a lack of growth, or etching, may be false even where they agree. This model missed our pass mark against published processes (70% of each outcome right, and temperatures within 50 K, better than guessing their median and 75% in order). So did an earlier version, whose cases guided its changes. It ran at its own doses, on flat faces, and is fitted to no case, but wasn't built blind to any. Growth counted, self-limited or not, at any temperature that the paper tried, unless one foreign solid stayed favoured. The figures are rev-vdW-DF2's. Its new cases are too few for a pass. Of 6 processes that grew the metal, it grew it in 3, but all of those are just old cases with one more dose. In 6 that grew an oxide or a nitride, it grew no metal, but nothing else either. For 7 precursors, its temperatures of decomposition were a mean 219 K from the published ones (42% of the absolute temperature; +162 K with its sign), or 120 K (23%; +40 K) if their carbon can become graphite, against 85 K for guessing their median. Many of the published ones are only upper bounds, and one is disputed. On the old cases, which are no test of the changes, it grew the metal in 19 of the 24 that did (RPBE in 4, and rev-vdW-DF2 in 2 if every adsorbate crowds every other), and wrongly in 3 of the 11 that didn't. It was off by 78 K (16%; +58 K) in 18 lowest reported temperatures of growth, against 47 K for guessing, and by 267 K (50%; +255 K) in 8 of decomposition, or 126 K (24%; +37 K) with graphite, against 86 K. Temperatures outside 50 to 650 °C count as those ends, and without graphite 9 of the 15 precursors didn't decompose below 650 °C. Most of the processes that grew the metal burn the ligands of Ru, Rh or Ir, and none confirms the model's growth from a chloride, or of a silicide or an aluminide. The model also missed our pass mark on published processes for Co, Cu, Ni, Pt, W and four nitrides, with no silicide or aluminide among them. They were listed beforehand, but the model was then changed after runs on closely related cycles, and a few weren't calculated. In rev-vdW-DF2 it grew the metal in 13 of 15 that did (7 if every adsorbate crowds every other, and 4 in RPBE), though two of those were only a Cu precursor's own decomposition. The count stayed at 13 until more of nitrogen's steps were added, which made it 14, but that came after these results had been seen, so the gain is no test. It grew the metal in just 2 of 12 more that had been set aside as poorer tests. It grew a conducting nitride in 2 of 10 that did, and only from 450 °C. Of 28 that gave an oxide, another nitride or nothing, it wrongly grew the conductor in 11 (4 with that crowding), and nothing in 14. With O₂ or O₃ as the only co-reactant, all 12 processes of Co, Cu, Ni and W really gave oxides, but it gave the metal in 7. It was off by a mean 122 K (23% of the absolute temperature; +89 K with its sign) in 11 lowest reported temperatures of growth, most of all on the nitrides, against 79 K for guessing their median. In 11 temperatures of decomposition, many only bounds and none on Cu or Ni, it was off by 264 K (51%; +264 K), or 135 K (26%; +84 K) with graphite, against 66 K. Those figures count as 650 °C the 2 that didn't grow below that, and the 7 that didn't decompose (1 with graphite)."], "members": [{"member": "Nb(CH3)3Cl2", "note": "Any metal from the precursor by itself grows at this compound face's rates, though it would soon cover the face, so such growth may be false. The precursor's carbon has no sink in the model's main runs, so any that stays shuts the face, and limits the growth by assumption. A lack of deposition by the precursor alone, or a window's upper end, is therefore no sign that it's stable. In the other limit, if its carbon can also become graphite with no barrier, which may be too easy, the precursor alone first goes on depositing at 300 °C in rev-vdW-DF2. Only bare C atoms and chains become graphite, so any other fragments can jam the face, and delay that by over 100 K. Near or below the simulated amounts of Si*, DFT's layers rebuild the face or react, so their saturation is unsure, and a real face may go on reacting.", "rev-vdW-DF2": 0.0, "r²SCAN+rVV10": 0.0, "optB88-vdW": 0.0, "RPBE": 0.0}, {"member": "Nb(CH3O)5", "note": "The precursor's carbon has no sink in the model's main runs, so any that stays shuts the face, and limits the growth by assumption. A lack of deposition by the precursor alone, or a window's upper end, is therefore no sign that it's stable. In the other limit, if its carbon can also become graphite with no barrier, which may be too easy, the precursor alone still stops up to 650 °C in rev-vdW-DF2. Other residues, or fragments that don't reach bare C, can still shut the face, so that is no sign of stability either. Near or below the simulated amounts of O* and Si*, DFT's layers rebuild the face or react, so their saturation is unsure, and a real face may go on reacting.", "rev-vdW-DF2": 0.0, "r²SCAN+rVV10": 0.0, "optB88-vdW": 0.0, "RPBE": 0.0}, {"member": "Nb(N(CH3)2)5", "note": "Any metal from the precursor by itself grows at this compound face's rates, though it would soon cover the face, so such growth may be false. The precursor's carbon has no sink in the model's main runs, so any that stays shuts the face, and limits the growth by assumption. A lack of deposition by the precursor alone, or a window's upper end, is therefore no sign that it's stable. In the other limit, if its carbon can also become graphite with no barrier, which may be too easy, the precursor alone first goes on depositing at 475 °C in rev-vdW-DF2. Only bare C atoms and chains become graphite, so any other fragments can jam the face, and delay that by over 100 K. Near or below the simulated amounts of Si*, DFT's layers rebuild the face or react, so their saturation is unsure, and a real face may go on reacting.", "rev-vdW-DF2": 0.0, "r²SCAN+rVV10": 0.0, "optB88-vdW": 0.0, "RPBE": 0.0}, {"member": "NbBr5", "note": "NbBr4 leaves as fast as its vapour pressure in the model allows at 50 °C in rev-vdW-DF2; 50 °C in r²SCAN+rVV10; 100 °C in optB88-vdW. That rate is an upper bound, and the pressure can be several powers of ten off, so any etching, onset or end of growth there is unsure. In rev-vdW-DF2 at 175 and 225 to 400 °C a dose converts or removes nearly all of the main solid in the one layer within reach, so with a deeper reach it might go on. Near or below the simulated amounts of Br*, NH*, N* and Si*, DFT's layers rebuild the face or react, so their saturation is unsure, and a real face may go on reacting.", "rev-vdW-DF2": 0.0, "r²SCAN+rVV10": 0.0, "optB88-vdW": 0.0, "RPBE": 0.0}, {"member": "NbCl5", "note": "NbCl4 leaves as fast as its vapour pressure in the model allows at 50 °C in r²SCAN+rVV10; 100 °C in optB88-vdW. That rate is an upper bound, and the pressure can be several powers of ten off, so any etching, onset or end of growth there is unsure. In rev-vdW-DF2 at 225 to 400 °C a dose converts or removes nearly all of the main solid in the one layer within reach, so with a deeper reach it might go on. Near or below the simulated amounts of Cl*, NH*, N* and Si*, DFT's layers rebuild the face or react, so their saturation is unsure, and a real face may go on reacting.", "rev-vdW-DF2": 0.0, "r²SCAN+rVV10": 0.0, "optB88-vdW": 0.0}, {"member": "NbCp(CO)4", "note": "The precursor's carbon has no sink in the model's main runs, so any that stays shuts the face, and limits the growth by assumption. A lack of deposition by the precursor alone, or a window's upper end, is therefore no sign that it's stable. In the other limit, if its carbon can also become graphite with no barrier, which may be too easy, the precursor alone first goes on depositing at 650 °C in rev-vdW-DF2. Only bare C atoms and chains become graphite, so any other fragments can jam the face, and delay that by over 100 K. Near or below the simulated amounts of Nb(Cp)* and Si*, DFT's layers rebuild the face or react, so their saturation is unsure, and a real face may go on reacting.", "rev-vdW-DF2": 0.0, "r²SCAN+rVV10": 0.0, "optB88-vdW": 0.0, "RPBE": 0.0}, {"member": "NbF5", "note": "With shared crowding, 50 K. In rev-vdW-DF2 at 225 to 275 and 400 °C a dose converts or removes nearly all of the main solid in the one layer within reach, so with a deeper reach it might go on. Near or below the simulated amounts of NH*, N* and Si*, DFT's layers rebuild the face or react, so their saturation is unsure, and a real face may go on reacting.", "rev-vdW-DF2": 0.0, "r²SCAN+rVV10": 0.0, "optB88-vdW": 0.0, "RPBE": 0.0}, {"member": "NbH3Cp2", "note": "The precursor's carbon has no sink in the model's main runs, so any that stays shuts the face, and limits the growth by assumption. A lack of deposition by the precursor alone, or a window's upper end, is therefore no sign that it's stable. In the other limit, if its carbon can also become graphite with no barrier, which may be too easy, the precursor alone first goes on depositing at 625 °C in rev-vdW-DF2. Only bare C atoms and chains become graphite, so any other fragments can jam the face, and delay that by over 100 K. Near or below the simulated amounts of Nb(Cp)* and Si*, DFT's layers rebuild the face or react, so their saturation is unsure, and a real face may go on reacting.", "rev-vdW-DF2": 0.0, "r²SCAN+rVV10": 0.0, "optB88-vdW": 0.0, "RPBE": 0.0}, {"member": "NbI5", "note": "That rate is an upper bound, and the pressure can be several powers of ten off, so any etching, onset or end of growth there is unsure. In rev-vdW-DF2 NbI5's dose is over 10,000 times its vapour pressure at 50 to 75 °C, so it would probably just condense there. The model doesn't let it, so any growth there may be false. In rev-vdW-DF2 at 225 to 400 °C a dose converts or removes nearly all of the main solid in the one layer within reach, so with a deeper reach it might go on. Near or below the simulated amounts of I*, NH*, N* and Si*, DFT's layers rebuild the face or react, so their saturation is unsure, and a real face may go on reacting.", "rev-vdW-DF2": 0.0, "r²SCAN+rVV10": 0.0, "optB88-vdW": 0.0, "RPBE": 0.0}]}]}